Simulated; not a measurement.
{"formula": "Y2GaSbO7", "space_group": "Imma", "property": "infrared spectrum", "method": {"name": "r²SCAN, from the harmonic vibrations at Γ and the Born charges", "program": "dft", "known_error": "In our tests of r²SCAN on 200 measured infrared and Raman lines of 41 crystals, half of the frequencies were within 1.6% and nine in ten within 7%, soft ones worst, but no intensity was compared with a measurement."}, "notes": ["By symmetry, the optical modes are 6Ag + 3B1g + 6B2g + 6B3g, seen in Raman spectra alone; 13B1u + 11B2u + 11B3u, seen in infrared spectra alone; and 7Au, seen in neither.", "Only a few kinds of bond are examined in naming a mode's motion, so it may also stretch others.", "The lines are at their harmonic, transverse frequencies. Stability away from Γ wasn't calculated. Intensities are areas, averaged over directions and for a mole of the formula as it's written. A relative one has the largest as 100, and is null where symmetry forbids the line. Brackets give the direction of the field that is absorbed. Only the main shares of the kinetic energy are given.", "The values leave out spin–orbit coupling.", "The remaining notes are on the crystal's structure and ground state.", "The gap in r²SCAN is typically 20 to 30% too narrow, by our tests."], "caution": "Some of these results are doubtful; see the notes after them.", "values": {"infrared_active_lines": 35, "strongest_line_cm-1": 347, "its_intensity_km_per_mol": 1514, "total_intensity_km_per_mol": 8718, "highest_polar_longitudinal_frequency_cm-1": 773, "lines": [{"frequency_cm-1": 38, "symmetry": "B2u (∥ b)", "relative_intensity": 1, "raman_active": false, "kinetic_energy": "Y 97%"}, {"frequency_cm-1": 83, "symmetry": "Au", "relative_intensity": null, "raman_active": false, "kinetic_energy": "Y 98%"}, {"frequency_cm-1": 104, "symmetry": "B3u (∥ a)", "relative_intensity": 0, "raman_active": false, "kinetic_energy": "Y 98%"}, {"frequency_cm-1": 111, "symmetry": "B2u (∥ b)", "relative_intensity": 12, "raman_active": false, "kinetic_energy": "Y 53%, Sb 35%"}, {"frequency_cm-1": 112, "symmetry": "B1u (∥ c)", "relative_intensity": 6, "raman_active": false, "kinetic_energy": "Y 64%, Sb 19%"}, {"frequency_cm-1": 127, "symmetry": "Au", "relative_intensity": null, "raman_active": false, "kinetic_energy": "Y 67%, Sb 20%"}, {"frequency_cm-1": 138, "symmetry": "B1u (∥ c)", "relative_intensity": 3, "raman_active": false, "kinetic_energy": "Y 55%, Ga 26%"}, {"frequency_cm-1": 141, "symmetry": "B3u (∥ a)", "relative_intensity": 4, "raman_active": false, "kinetic_energy": "Y 45%, Ga 44%"}, {"frequency_cm-1": 173, "symmetry": "B2u (∥ b)", "relative_intensity": 0, "raman_active": false, "kinetic_energy": "Sb 56%, Ga 30%"}, {"frequency_cm-1": 180, "symmetry": "Au", "relative_intensity": null, "raman_active": false, "kinetic_energy": "Ga 49%, Sb 39%"}, {"frequency_cm-1": 180, "symmetry": "B1u (∥ c)", "relative_intensity": 5, "raman_active": false, "kinetic_energy": "Y 77%"}, {"frequency_cm-1": 181, "symmetry": "B3u (∥ a)", "relative_intensity": 3, "raman_active": false, "kinetic_energy": "Y 49%, Ga 44%"}, {"frequency_cm-1": 184, "symmetry": "B2u (∥ b)", "relative_intensity": 8, "raman_active": false, "kinetic_energy": "Y 80%"}, {"frequency_cm-1": 185, "symmetry": "B3u (∥ a)", "relative_intensity": 0, "raman_active": false, "kinetic_energy": "Ga 36%, Y 33%, Sb 23%"}, {"frequency_cm-1": 214, "symmetry": "B1u (∥ c)", "relative_intensity": 9, "raman_active": false, "kinetic_energy": "O 41%, Y 28%, Ga 16%"}, {"frequency_cm-1": 220, "symmetry": "Au", "relative_intensity": null, "raman_active": false, "kinetic_energy": "O 43%, Y 27%, Ga 19%"}, {"frequency_cm-1": 221, "symmetry": "B3u (∥ a)", "relative_intensity": 40, "raman_active": false, "kinetic_energy": "O 41%, Ga 38%"}, {"frequency_cm-1": 223, "symmetry": "B2g", "relative_intensity": null, "raman_active": true, "kinetic_energy": "O 100%"}, {"frequency_cm-1": 232, "symmetry": "B2u (∥ b)", "relative_intensity": 23, "raman_active": false, "kinetic_energy": "Sb 43%, O 34%, Ga 16%"}, {"frequency_cm-1": 234, "symmetry": "B1u (∥ c)", "relative_intensity": 27, "raman_active": false, "kinetic_energy": "Ga 54%, O 37%"}, {"frequency_cm-1": 250, "symmetry": "B1g", "relative_intensity": null, "raman_active": true, "kinetic_energy": "O 100%"}, {"frequency_cm-1": 268, "symmetry": "B3g", "relative_intensity": null, "raman_active": true, "kinetic_energy": "O 100%"}, {"frequency_cm-1": 271, "symmetry": "B1u (∥ c)", "relative_intensity": 1, "raman_active": false, "kinetic_energy": "Sb 61%, Ga 21%"}, {"frequency_cm-1": 293, "symmetry": "B2g", "relative_intensity": null, "raman_active": true, "kinetic_energy": "O 100%"}, {"frequency_cm-1": 302, "symmetry": "B2u (∥ b)", "relative_intensity": 16, "raman_active": false, "kinetic_energy": "O 85%"}, {"frequency_cm-1": 309, "symmetry": "Au", "relative_intensity": null, "raman_active": false, "kinetic_energy": "O 92%"}, {"frequency_cm-1": 315, "symmetry": "Ag", "relative_intensity": null, "raman_active": true, "kinetic_energy": "O 100%"}, {"frequency_cm-1": 316, "symmetry": "B3u (∥ a)", "relative_intensity": 5, "raman_active": false, "kinetic_energy": "O 84%"}, {"frequency_cm-1": 322, "symmetry": "B3u (∥ a)", "relative_intensity": 3, "raman_active": false, "kinetic_energy": "O 96%"}, {"frequency_cm-1": 323, "symmetry": "B3g", "relative_intensity": null, "raman_active": true, "kinetic_energy": "O 100%"}, {"frequency_cm-1": 339, "symmetry": "Ag", "relative_intensity": null, "raman_active": true, "kinetic_energy": "O 100%"}, {"frequency_cm-1": 346, "symmetry": "B1u (∥ c)", "relative_intensity": 5, "raman_active": false, "kinetic_energy": "Y 57%, O 41%"}, {"frequency_cm-1": 347, "symmetry": "B2u (∥ b)", "relative_intensity": 100, "raman_active": false, "kinetic_energy": "O 54%, Ga 18%, Sb 17%"}, {"frequency_cm-1": 348, "symmetry": "B1g", "relative_intensity": null, "raman_active": true, "kinetic_energy": "O 100%"}, {"frequency_cm-1": 351, "symmetry": "B1u (∥ c)", "relative_intensity": 61, "raman_active": false, "kinetic_energy": "O 42%, Ga 41%"}, {"frequency_cm-1": 351, "symmetry": "B1u (∥ c)", "relative_intensity": 12, "raman_active": false, "kinetic_energy": "O 54%, Y 36%"}, {"frequency_cm-1": 372, "symmetry": "B2u (∥ b)", "relative_intensity": 4, "raman_active": false, "kinetic_energy": "O 91%"}, {"frequency_cm-1": 400, "symmetry": "B3u (∥ a)", "relative_intensity": 97, "raman_active": false, "kinetic_energy": "O 59%, Sb 22%"}, {"frequency_cm-1": 419, "symmetry": "Au", "relative_intensity": null, "raman_active": false, "kinetic_energy": "O 58%, Sb 24%"}, {"frequency_cm-1": 426, "symmetry": "B2u (∥ b)", "relative_intensity": 0, "raman_active": false, "kinetic_energy": "O 92%"}, {"frequency_cm-1": 426, "symmetry": "B1u (∥ c)", "relative_intensity": 22, "raman_active": false, "kinetic_energy": "O 74%"}, {"frequency_cm-1": 430, "symmetry": "B3g", "relative_intensity": null, "raman_active": true, "kinetic_energy": "O 100%"}, {"frequency_cm-1": 434, "symmetry": "B2g", "relative_intensity": null, "raman_active": true, "kinetic_energy": "O 100%"}, {"frequency_cm-1": 443, "symmetry": "Ag", "relative_intensity": null, "raman_active": true, "kinetic_energy": "O 100%"}, {"frequency_cm-1": 466, "symmetry": "B3u (∥ a)", "relative_intensity": 0, "raman_active": false, "kinetic_energy": "O 85%"}, {"frequency_cm-1": 473, "symmetry": "B1u (∥ c)", "relative_intensity": 7, "raman_active": false, "kinetic_energy": "O 69%, Sb 27%"}, {"frequency_cm-1": 485, "symmetry": "B2g", "relative_intensity": null, "raman_active": true, "kinetic_energy": "O 100%", "motion": "stretches Ga–O"}, {"frequency_cm-1": 490, "symmetry": "B1u (∥ c)", "relative_intensity": 0, "raman_active": false, "kinetic_energy": "O 91%"}, {"frequency_cm-1": 511, "symmetry": "Ag", "relative_intensity": null, "raman_active": true, "kinetic_energy": "O 100%"}, {"frequency_cm-1": 538, "symmetry": "B3g", "relative_intensity": null, "raman_active": true, "kinetic_energy": "O 100%"}, {"frequency_cm-1": 556, "symmetry": "B3u (∥ a)", "relative_intensity": 25, "raman_active": false, "kinetic_energy": "O 96%", "motion": "stretches Ga–O"}, {"frequency_cm-1": 559, "symmetry": "Ag", "relative_intensity": null, "raman_active": true, "kinetic_energy": "O 100%"}, {"frequency_cm-1": 570, "symmetry": "B1g", "relative_intensity": null, "raman_active": true, "kinetic_energy": "O 100%", "motion": "stretches Sb–O"}, {"frequency_cm-1": 575, "symmetry": "B2g", "relative_intensity": null, "raman_active": true, "kinetic_energy": "O 100%"}, {"frequency_cm-1": 613, "symmetry": "B3g", "relative_intensity": null, "raman_active": true, "kinetic_energy": "O 100%", "motion": "stretches Sb–O"}, {"frequency_cm-1": 637, "symmetry": "B1u (∥ c)", "relative_intensity": 31, "raman_active": false, "kinetic_energy": "O 92%", "motion": "stretches Sb–O"}, {"frequency_cm-1": 666, "symmetry": "B2u (∥ b)", "relative_intensity": 19, "raman_active": false, "kinetic_energy": "O 92%", "motion": "stretches Sb–O"}, {"frequency_cm-1": 688, "symmetry": "B3u (∥ a)", "relative_intensity": 14, "raman_active": false, "kinetic_energy": "O 94%", "motion": "stretches Sb–O and Ga–O"}, {"frequency_cm-1": 719, "symmetry": "Au", "relative_intensity": null, "raman_active": false, "kinetic_energy": "O 94%", "motion": "stretches Sb–O"}, {"frequency_cm-1": 727, "symmetry": "B2g", "relative_intensity": null, "raman_active": true, "kinetic_energy": "O 100%", "motion": "stretches Ga–O and Sb–O"}, {"frequency_cm-1": 751, "symmetry": "B2u (∥ b)", "relative_intensity": 8, "raman_active": false, "kinetic_energy": "O 95%", "motion": "stretches Sb–O"}, {"frequency_cm-1": 751, "symmetry": "Ag", "relative_intensity": null, "raman_active": true, "kinetic_energy": "O 100%", "motion": "stretches Sb–O and Ga–O"}, {"frequency_cm-1": 786, "symmetry": "B3g", "relative_intensity": null, "raman_active": true, "kinetic_energy": "O 100%", "motion": "stretches Sb–O"}]}, "structure": {"cell": {"a": 7.149, "b": 7.274, "c": 10.174}, "sites": [["Y", "4a", 0, 0, 0], ["Y", "4c", 0.25, 0.25, 0.25], ["Ga", "4d", 0.25, 0.25, 0.75], ["Sb", "4b", 0, 0, 0.5], ["O", "4e", 0, 0.25, 0.1263], ["O", "4e", 0, 0.25, 0.4194], ["O", "4e", 0, 0.25, 0.8331], ["O", "16j", 0.2046, 0.0391, 0.6257]], "relaxed_in": "r²SCAN", "starting_structure": "a guess, made by putting other elements into another crystal's structure, and relaxing or resizing it with learned potentials"}, "ground_state": {"method": "r²SCAN", "program": "dft", "energy_above_hull_meV_per_atom": 2, "magnetic_order": "none"}, "notes_on_the_results": {"notes": ["The second strongest line, at 400 cm⁻¹, is 97% as strong as the strongest, so a small error could make them change places.", "The Born charges, as means over directions and each element's atoms, are 3.87 for Y, 3.42 for Ga, 4.70 for Sb and −2.27 for O. A line's dipole needn't follow from the mean Born charges, since their principal values run from −2.93 to −1.81 for O."]}, "run_times": {"this_property": ["r²SCAN DFPT Γ-point phonons, permittivity and Born charges with their ground state (22 atoms, 48 k-points, further k-points of its own for the field's response): 58 s on 16 vCPUs (AMD EPYC)."]}}